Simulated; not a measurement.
{"formula": "Pt3In2Ge", "space_group": "Cmcm", "property": "orbital make-up of the electronic states", "method": {"name": "r²SCAN, with Löwdin's projections of the states", "program": "our DFT code", "known_error": "In our tests on 61 crystals, our DFT code and VASP agreed within 0.05 eV on a centre and 1 point on a share nine times in ten, but another choice of orbitals often changes a share by 10 to 60% of itself, and typically moves a centre by 0.1 eV, or by 0.3 for an early metal's d and 0.7 for a metal's p."}, "notes": ["Our DFT code projects the states on free atoms' orbitals, made orthogonal by Löwdin's method, and our own script averages over energy, so counts and shares are approximate.", "A shell's centre is the mean energy of the middle 80% of its filled states, over all its element's atoms, and its marks are the means around their 10% and 90% points. Its count includes its share of the bonds, so a formally empty shell has one too.", "Energies are from the Fermi level, and states are counted down to −12 eV, or −17 for In 5s, In 5p, Ge 4s and Ge 4p. A shell may have gaps between its marks, so its centre is a mean and needn't be a level. Weight in a distant band can pull a mark far out, and the centre too.", "Densities of states are of both spins, and are converged to about 5%, except beside narrow peaks and in dips. Those at the Fermi level are averaged over about 0.1 eV, so beside a steep edge they take in its tail.", "The rest of the states lies in shells that aren't named, such as most elements' outer s, or in no orbital, as between the atoms. Most metals' empty p shells aren't projected on, so their neighbours' counts and shares take in part of that weight.", "These states are calculated without spin–orbit coupling, which would split In 5p and Pt 5d."], "values": {"filled_shells": {"Pt 5d": {"electrons_per_atom": 9.0, "centre_eV": -3.67, "lower_mark_eV": -5.7, "upper_mark_eV": -2.0}, "In 5s": {"electrons_per_atom": 1.2, "centre_eV": -5.9, "lower_mark_eV": -8.3, "upper_mark_eV": -1.5}, "In 5p": {"electrons_per_atom": 1.9, "centre_eV": -3.93, "lower_mark_eV": -8.1, "upper_mark_eV": -0.7}, "Ge 4s": {"electrons_per_atom": 1.5, "centre_eV": -9.3, "lower_mark_eV": -11.1, "upper_mark_eV": -2.5}, "Ge 4p": {"electrons_per_atom": 2.7, "centre_eV": -4.37, "lower_mark_eV": -7.1, "upper_mark_eV": -0.9}}, "states_at_the_fermi_level_per_eV_per_atom": 0.32, "mean_states_per_eV_per_atom_in_ranges_from_the_fermi_level": {"−1.5 to 0 eV": 0.3, "−0.3 to 0 eV": 0.31, "0 to 0.3 eV": 0.32, "0 to 1.5 eV": 0.36}, "shares_at_the_fermi_level_percent": {"In 5p": 33, "Pt 5d": 31, "Ge 4p": 17, "In 5s": 7, "Ge 4s": 4, "the rest": 8}, "states_at_the_fermi_level_per_eV_per_atom_of_its_element": {"Pt 5d": 0.19, "In 5s": 0.068, "In 5p": 0.31, "Ge 4s": 0.067, "Ge 4p": 0.33}}, "structure": {"cell": {"a": 11.895, "b": 6.904, "c": 5.531}, "sites": [["Pt", "4a", 0, 0, 0], ["Pt", "8e", 0.3613, 0, 0], ["In", "8g", 0.1803, 0.1588, 0.25], ["Ge", "4c", 0, 0.6932, 0.25]], "relaxed_in": "r²SCAN", "starting_structure": "a guess, made by putting other elements into another crystal's structure, and relaxing or resizing it with learned potentials"}, "ground_state": {"method": "r²SCAN", "program": "our DFT code", "energy_above_hull_meV_per_atom": 0, "magnetic_order": "none"}, "notes_on_the_results": {"notes": ["Within 1.5 eV of the Fermi level the density of states, per eV and atom and averaged over about 0.1 eV, is highest (0.46) at +1.25 eV. Within 1.5 eV of the Fermi level it is lowest (0.25) at −1.20 eV."]}, "run_times": {"this_property": ["Our DFT code, r²SCAN single point with density of states (12 atoms, 252 k-points, 1,452-point k-mesh for the density of states): 38 s on 16 vCPUs (AMD EPYC)."]}}